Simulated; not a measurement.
{"formula": "RbSi2BO6", "space_group": "P2_12_12_1", "property": "relaxed structure and formation energy", "method": {"name": "r²SCAN", "program": "dft", "known_error": "On oxides and halides in our tests, it missed measured formation enthalpies by 0.07 eV per atom and volumes by 1% on average. Its competing phases and elements may have used any of our builds. Put on one zero, their energies agreed within 0.13 meV per atom in nine of ten, but about one magnetic run in fifty ended in another state."}, "notes": ["A learned potential took the relaxation's first steps, and DFT finished it. No distortion of lower symmetry was looked for, except any that an order of spins or orbitals brings, so the crystal may be unstable against one.", "The hull is built from a list of measured and predicted phases of these elements, in the same method. Most of those were relaxed by a learned potential and then loosely by DFT, which in a few left the potential's cell as it was.", "A label such as Si1 counts that element's sites, in the structure's order.", "The formation energy is relative to bcc Rb, diamond Si, α-rhombohedral B and O₂ molecules.", "Our list of phases has no other structure of this formula, so none was compared.", "The gap in r²SCAN is typically 20 to 30% too narrow, by our tests."], "structure": {"cell": {"a": 4.783, "b": 10.162, "c": 10.525}, "sites": [["Rb", "4a", 0.2051, 0.034, 0.3152], ["Si", "4a", 0.2216, 0.3905, 0.4338], ["Si", "4a", 0.2344, 0.3038, 0.9258], ["B", "4a", 0.2187, 0.2296, 0.6572], ["O", "4a", 0.014, 0.3114, 0.3402], ["O", "4a", 0.0254, 0.7979, 0.4746], ["O", "4a", 0.0448, 0.1213, 0.6095], ["O", "4a", 0.1289, 0.2611, 0.7881], ["O", "4a", 0.1392, 0.5478, 0.4283], ["O", "4a", 0.1828, 0.3494, 0.5811]], "relaxed_in": "r²SCAN", "before_relaxation": {"source": "a guess, made by putting other elements into another crystal's structure, and relaxing or resizing it with learned potentials", "space_group": "P2_12_12_1", "cell": {"a": 4.797, "b": 10.166, "c": 10.525}, "sites": [["Rb", "4a", 0.2074, 0.0362, 0.3148], ["Si", "4a", 0.2246, 0.3905, 0.4339], ["Si", "4a", 0.2342, 0.3035, 0.9257], ["B", "4a", 0.2217, 0.2291, 0.6571], ["O", "4a", 0.0159, 0.3121, 0.3405], ["O", "4a", 0.0253, 0.7974, 0.4748], ["O", "4a", 0.0475, 0.1212, 0.609], ["O", "4a", 0.1311, 0.2602, 0.7877], ["O", "4a", 0.1426, 0.5476, 0.4278], ["O", "4a", 0.1876, 0.3492, 0.5812]]}}, "values": {"formation_energy_eV_per_atom": -2.844, "energy_above_hull_meV_per_atom": 0, "cohesive_energy_eV_per_atom": 6.18, "band_gap_eV": 6.08, "gap_is_direct": true, "least_direct_gap_eV": 6.08, "density_g_per_cm3": 3.23, "volume_Å3_per_atom": 12.79, "magnetic_order": "none", "dimensions_of_bonding": 3, "is_polar": false, "nearest_neighbours_Å": {"B–O": 1.47, "Si–O": 1.59, "Rb–O": 2.8}, "neighbours": {"Rb": "11 O at 2.80 to 3.51 Å [1 more O at 3.62 Å]", "Si1 and Si2": "4 O at 1.59 to 1.65 Å [SiO₄ tetrahedron, angles 105 to 113°]", "B": "4 O (3 at 1.47 and 1 at 1.48 Å)", "O1, O4 and O6": "1 B at 1.47 to 1.48 Å, 1 Si at 1.59 to 1.62 Å (B–O–Si 136 to 144°) and 2 Rb at 2.80 to 3.12 Å", "O2": "2 Si at 1.63 Å (140° apart) and 1 Rb at 3.05 Å", "O3": "1 B at 1.47 Å, 1 Si at 1.62 Å (B–O–Si 134°) and 2 Rb at 2.93 and 3.31 Å", "O5": "2 Si at 1.62 and 1.65 Å (144° apart) and 2 Rb at 3.05 and 3.51 Å"}, "shortest_distances_of_other_pairs_Å": {"Si–Si": 3.06, "Rb–B": 3.17, "Rb–Si": 3.59}, "lowest_mixture_of_other_formulas": [{"formula": "Rb2Si3B2O10", "space_group": "Fdd2", "share_of_atoms": 0.567, "formation_energy_eV_per_atom": -2.808, "structure_is_by_analogy": true}, {"formula": "RbSi3BO8", "space_group": "C2", "share_of_atoms": 0.433, "formation_energy_eV_per_atom": -2.884, "structure_is_by_analogy": true}], "energy_above_that_mixture_meV_per_atom": -4}, "notes_on_the_results": {"notes": ["Through its 4 O, Si1 shares corners with 1 Si (Si–O–Si 144°) and 3 B. Through its 4 O, Si2 shares corners with 3 Si (Si–O–Si 140 to 144°) and 1 B. Through its 4 O, B shares corners with 4 Si. That count leaves out Rb.", "The relaxed crystal is itself among the listed phases, one built by analogy with a form of KSi₂BO₆.", "No moments survive from a start with parallel spins.", "The band gap is direct, at Γ."]}, "run_times": {"relaxation_and_ground_state": ["The learned potential PET-MAD, first guess at the structure, which DFT may not use (40 atoms): 18 s on 4 vCPUs (AMD EPYC).", "r²SCAN single point, 2 runs (40 atoms): 19 s (84 k-points) and 24 s (24 k-points, spin-polarised) on 16 vCPUs (Intel Xeon).", "r²SCAN relaxation (40 atoms, 24 k-points, 5 steps): 33 s on 16 vCPUs (Intel Xeon).", "r²SCAN single point with band energies (40 atoms, 24 k-points, bands at 58 k-points): 47 s on 16 vCPUs (Intel Xeon).", "r²SCAN single point with band energies (40 atoms, 24 k-points, bands at 4 k-points): 43 s on 4 vCPUs (Intel Xeon).", "Together these used 37 vCPU-minutes."]}}